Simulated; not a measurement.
{"formula": "Cu6TiTaS8", "space_group": "P-4m2", "property": "orbital make-up of the electronic states", "method": {"name": "r²SCAN, with Löwdin's projections of the states", "program": "our DFT code", "known_error": "In our tests on 61 crystals, our DFT code and VASP agreed within 0.05 eV on a centre and 1 point on a share nine times in ten, but another choice of orbitals often changes a share by 10 to 60% of itself, and typically moves a centre by 0.1 eV, or by 0.3 for an early metal's d and 0.7 for a metal's p."}, "notes": ["Our DFT code projects the states on free atoms' orbitals, made orthogonal by Löwdin's method, and our own script averages over energy, so counts and shares are approximate.", "A shell's centre is the mean energy of the middle 80% of its filled states, over all its element's atoms, and its marks are the means around their 10% and 90% points. Its count includes its share of the bonds, so a formally empty shell has one too.", "Energies are from the Fermi level, and states are counted down to −12 eV, or −17 for Ti 3d, Ta 5d and S 3p. A shell may have gaps between its marks, so its centre is a mean and needn't be a level. Weight in a distant band can pull a mark far out, and the centre too.", "Densities of states are of both spins, and are converged to about 5%, except beside narrow peaks and in dips. Those at the Fermi level are averaged over about 0.1 eV, so beside a steep edge they take in its tail.", "The rest of the states lies in shells that aren't named, such as most elements' outer s, or in no orbital, as between the atoms. Most metals' empty p shells aren't projected on, so their neighbours' counts and shares take in part of that weight.", "These states are calculated without spin–orbit coupling, which would split Ta 5d."], "values": {"filled_shells": {"Cu 3d": {"electrons_per_atom": 9.6, "centre_eV": -2.01, "lower_mark_eV": -3.8, "upper_mark_eV": -0.8}, "Ti 3d": {"electrons_per_atom": 3.0, "centre_eV": -2.42, "lower_mark_eV": null, "upper_mark_eV": -0.5}, "Ta 5d": {"electrons_per_atom": 4.0, "centre_eV": null, "lower_mark_eV": null, "upper_mark_eV": -1.2}, "S 3p": {"electrons_per_atom": 4.7, "centre_eV": -3.27, "lower_mark_eV": -5.1, "upper_mark_eV": -0.6}}, "states_at_the_fermi_level_per_eV_per_atom": 0.64, "mean_states_per_eV_per_atom_in_ranges_from_the_fermi_level": {"−1.5 to 0 eV": 1.13, "−0.3 to 0 eV": 1.27, "0 to 0.3 eV": 0.21, "0 to 1.5 eV": 0.042}, "shares_at_the_fermi_level_percent": {"S 3p": 46, "Cu 3d": 45, "Ti 3d": 3, "Ta 5d": 2, "the rest": 3}, "states_at_the_fermi_level_per_eV_per_atom_of_its_element": {"Cu 3d": 0.78, "Ti 3d": 0.34, "Ta 5d": 0.17, "S 3p": 0.59}}, "structure": {"cell": {"a": 7.747, "c": 5.483}, "sites": [["Cu", "1a", 0, 0, 0], ["Cu", "1b", 0.5, 0.5, 0], ["Cu", "4i", 0.2516, 0.2516, 0.5], ["Ti", "1c", 0.5, 0.5, 0.5], ["Ta", "1d", 0, 0, 0.5], ["S", "4j", 0.2426, 0, 0.2582], ["S", "4k", 0.2617, 0.5, 0.2607]], "relaxed_in": "r²SCAN", "starting_structure": "a guess, made by putting other elements into another crystal's structure, and relaxing or resizing it with learned potentials"}, "ground_state": {"method": "r²SCAN", "program": "our DFT code", "energy_above_hull_meV_per_atom": 12, "magnetic_order": "none"}, "notes_on_the_results": {"notes": ["Part of Ta 5d lies far down, among the s bands, which pull its lower mark down to −9.4 eV, and can pull its centre too, which comes out at −3.69 eV, so neither is given as a value.", "Part of Ti 3d lies far down, among the s bands, which pull its lower mark down to −7.3 eV, so that isn't given as a value.", "Within 1.5 eV of the Fermi level the density of states, per eV and atom and averaged over about 0.1 eV, is highest (1.98) at −1.25 eV. It stays above half of that from −2.28 to −0.93 eV, which reaches beyond those 1.5 eV. Within 1.5 eV of the Fermi level it is lowest (0.000) at +1.30 eV.", "The remaining notes are on the crystal's structure and ground state.", "The ground state's Fermi level lies about 0.2 eV below a gap of about 2.1 eV, with 1 hole between them for every 16 atoms."]}, "run_times": {"this_property": ["Our DFT code, r²SCAN single point with density of states (16 atoms, 175 k-points, 972-point k-mesh for the density of states): 53 s on 16 vCPUs (AMD EPYC)."]}}